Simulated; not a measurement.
{"formula": "RaH2Cl4", "space_group": "Fddd", "property": "effective masses", "method": {"name": "r²SCAN+rVV10 without spin–orbit coupling or phonons, as the bare bands' conductivity masses, averaged over each edge's carriers at 300 K", "program": "The DFT code and BoltzTraP2 26.3.1"}, "notes": ["A carrier's mass is the harmonic mean over directions.", "The distance to the next band is the least at one k-point, among the states within 0.1 eV of the edge.", "Spin–orbit coupling on its heavy atoms can change the masses markedly.", "The remaining notes are on the crystal's structure and ground state.", "Nearly all the compounds of Ra from which the hull is built are copies of like elements' compounds, so a missing competing phase is likelier than usual.", "The gap of a halide in r²SCAN+rVV10 is typically 25 to 35% too narrow, by our tests."], "caution": "Some of these results are doubtful; see the notes after them.", "values": {"electron_mass_mₑ": 0.49, "electron_masses_by_direction_mₑ": {"along b": 0.37, "along a": 0.43, "along c": 0.93}, "electron_density_of_states_mass_mₑ": 0.5, "effective_density_of_conduction_states_at_300_K_per_cm3": 8.9e+18, "conduction_bottom_at": "Γ", "distance_to_the_next_conduction_band_eV": 0.48, "hole_mass_mₑ": 4.4, "hole_masses_by_direction_mₑ": {"along a": 3.6, "along c": 4.8, "along b": 5.1}, "hole_density_of_states_mass_mₑ": 5.1, "effective_density_of_valence_states_at_300_K_per_cm3": 2.9e+20, "valence_top_at": "Γ", "distance_to_the_next_valence_band_eV": 0.02}, "structure": {"origin_choice": 2, "cell": {"a": 7.266, "b": 14.154, "c": 14.35}, "sites": [["Ra", "8a", 0.125, 0.125, 0.125], ["H", "16g", 0.125, 0.125, 0.5106], ["Cl", "32h", 0.0204, 0.295, 0.9857]], "relaxed_in": "r²SCAN+rVV10", "starting_structure": "a guess, made by putting other elements into another crystal's structure, with its cell estimated from like compounds, by learned potentials and a fit to DFT's volumes"}, "ground_state": {"method": "r²SCAN+rVV10", "program": "dft", "energy_above_hull_meV_per_atom": 59, "magnetic_order": "none"}, "notes_on_the_results": {"on_the_method": {"known_error": "We have no test on bands as narrow as its holes', whose masses depend strongly on the functional, and whose real carriers often hop as small polarons, while in our tests the electrons' masses of 12 semiconductors were 8% off HSE06's."}}, "run_times": {"this_property": ["r²SCAN+rVV10 single point with band energies, 6 runs (14 atoms, 32 k-points): from 9 s (bands at 37 k-points) to 61 s (bands at 320 k-points) on 16 vCPUs (Intel Xeon), summing to 2.9 min.", "r²SCAN+rVV10 single point with band energies (14 atoms, 32 k-points, bands at 1 k-point): 23 s on 4 vCPUs (Intel Xeon).", "BoltzTraP2, band interpolation and Boltzmann transport (14 atoms, 12 bands, 438 irreducible k-points): 15 s on 4 vCPUs (AMD EPYC).", "Together these used 48 vCPU-minutes."]}}